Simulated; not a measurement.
{"series": "One layer of HfS₂ on one polar layer", "what_changes": "the polar layer, and with it that layer's strain", "about": "These values are gathered from the members' own records, and the series may have further members that aren't given here. A pair of members is compared in the methods that have both. The methods disagree on it if two put it in opposite orders, each by more than any stated margin, and it's otherwise too close to tell if one is within that margin. Signs are counted likewise. A percentage is null where the mean size is within the margin. Agreement between methods doesn't show that they're right.", "quantities": [{"quantity": "the change in energy as the polar layer's dipole turns towards the semiconductor, in meV/Å²", "methods_and_checks": ["Plane-wave PAW DFT in VASP, for free-standing layers with static nuclei, each in its method's own structure. Any values in HSE06 or the RPA are instead single points on the r²SCAN+rVV10 structures. Each layer's type of structure is assumed, and it may never have been made in that form. These junctions weren't checked against measurements."], "members": [{"member": "CuBiP₂S₆, strained by +0.52%", "note": "Its own record lists a doubt.", "r²SCAN+rVV10": -1.49, "rev-vdW-DF2": -1.05, "optB86b-vdW": -1.05, "HSE06-D3(BJ)": -2.96}, {"member": "CuGaP₂Se₆, strained by −0.55%", "note": "In optB86b-vdW the polar layer doesn't keep both polarities, so that method's values are left out. Its own record lists a doubt.", "r²SCAN+rVV10": -1.03, "rev-vdW-DF2": -0.67, "HSE06-D3(BJ)": -2.8}, {"note": "In rev-vdW-DF2, rev-vdW-DF2 with spin–orbit coupling and optB86b-vdW a gap is under 0.15 eV, or closed. So small a gap is rough, since the k-mesh and the smearing can move it by a few hundredths of an eV or more. Its own record lists a doubt.", "r²SCAN+rVV10": -0.73, "rev-vdW-DF2": -0.41, "optB86b-vdW": -0.43, "HSE06-D3(BJ)": -2.17}, {"member": "CuInP₂S₆, strained by +3.21%", "note": "Its own record lists a doubt.", "r²SCAN+rVV10": -2.12, "rev-vdW-DF2": -1.62, "optB86b-vdW": -1.6, "HSE06-D3(BJ)": -4.0}, {"member": "α-In₂Se₃-type Ga₂S₃, strained by +0.96%", "r²SCAN+rVV10": 0.51, "rev-vdW-DF2": 0.69, "optB86b-vdW": 0.57, "HSE06-D3(BJ)": 0.67}], "agreement": {"margin": 0.05, "all methods": {"on_each_member's_sign": {"agree": 5, "disagree": 0}, "on_each_pair's_order": {"agree": 10, "disagree": 0}}, "rev-vdW-DF2 against r²SCAN+rVV10": {"on_each_member's_sign": {"agree": 5, "disagree": 0}, "on_each_pair's_order": {"agree": 10, "disagree": 0}, "mean_difference": 0.36, "mean_absolute_difference_as_percent_of_the_mean_size": 30.6, "mean_absolute_difference_in_changes_between_members_as_percent_of_their_mean_size": 12.6}, "HSE06-D3(BJ) against r²SCAN+rVV10": {"on_each_member's_sign": {"agree": 5, "disagree": 0}, "on_each_pair's_order": {"agree": 10, "disagree": 0}, "mean_difference": -1.28, "mean_absolute_difference_as_percent_of_the_mean_size": 114.3, "mean_absolute_difference_in_changes_between_members_as_percent_of_their_mean_size": 73.3}, "optB86b-vdW against r²SCAN+rVV10": {"on_each_member's_sign": {"agree": 4, "disagree": 0}, "on_each_pair's_order": {"agree": 6, "disagree": 0}, "mean_difference": 0.33, "mean_absolute_difference_as_percent_of_the_mean_size": 27.2, "mean_absolute_difference_in_changes_between_members_as_percent_of_their_mean_size": 17.6}}}, {"quantity": "the change in the potential's step as the polar layer's dipole turns towards the semiconductor, in V", "methods_and_checks": ["Plane-wave PAW DFT in VASP, for free-standing layers with static nuclei, each in its method's own structure. Any values in HSE06 or the RPA are instead single points on the r²SCAN+rVV10 structures. Each layer's type of structure is assumed, and it may never have been made in that form. These junctions weren't checked against measurements."], "members": [{"member": "CuBiP₂S₆, strained by +0.52%", "note": "Its own record lists a doubt.", "r²SCAN+rVV10": 0.638, "rev-vdW-DF2": 0.608, "optB86b-vdW": 0.605, "HSE06-D3(BJ)": 0.653}, {"member": "CuGaP₂Se₆, strained by −0.55%", "note": "In optB86b-vdW the polar layer doesn't keep both polarities, so that method's values are left out. Its own record lists a doubt.", "r²SCAN+rVV10": 0.684, "rev-vdW-DF2": 0.572, "HSE06-D3(BJ)": 0.682}, {"note": "In rev-vdW-DF2, rev-vdW-DF2 with spin–orbit coupling and optB86b-vdW a gap is under 0.15 eV, or closed. So small a gap is rough, since the k-mesh and the smearing can move it by a few hundredths of an eV or more. Its own record lists a doubt.", "r²SCAN+rVV10": 0.71, "rev-vdW-DF2": 0.605, "optB86b-vdW": 0.58, "HSE06-D3(BJ)": 0.711}, {"member": "CuInP₂S₆, strained by +3.21%", "note": "Its own record lists a doubt.", "r²SCAN+rVV10": 1.085, "rev-vdW-DF2": 0.906, "optB86b-vdW": 0.905, "HSE06-D3(BJ)": 1.131}, {"member": "α-In₂Se₃-type Ga₂S₃, strained by +0.96%", "r²SCAN+rVV10": 3.081, "rev-vdW-DF2": 2.745, "optB86b-vdW": 2.779, "HSE06-D3(BJ)": 3.238}], "agreement": {"margin": 0.01, "all methods": {"on_each_member's_sign": {"agree": 5, "disagree": 0}, "on_each_pair's_order": {"agree": 8, "disagree": 2}}, "rev-vdW-DF2 against r²SCAN+rVV10": {"on_each_member's_sign": {"agree": 5, "disagree": 0}, "on_each_pair's_order": {"agree": 8, "disagree": 1, "too_close_to_tell": 1}, "mean_difference": -0.152, "mean_absolute_difference_as_percent_of_the_mean_size": 12.3, "mean_absolute_difference_in_changes_between_members_as_percent_of_their_mean_size": 13.0}, "HSE06-D3(BJ) against r²SCAN+rVV10": {"on_each_member's_sign": {"agree": 5, "disagree": 0}, "on_each_pair's_order": {"agree": 10, "disagree": 0}, "mean_difference": 0.0434, "mean_absolute_difference_as_percent_of_the_mean_size": 3.6, "mean_absolute_difference_in_changes_between_members_as_percent_of_their_mean_size": 6.9}, "optB86b-vdW against r²SCAN+rVV10": {"on_each_member's_sign": {"agree": 4, "disagree": 0}, "on_each_pair's_order": {"agree": 5, "disagree": 1}, "mean_difference": -0.161, "mean_absolute_difference_as_percent_of_the_mean_size": 11.7, "mean_absolute_difference_in_changes_between_members_as_percent_of_their_mean_size": 11.1}}}, {"quantity": "the rise of the mean electrostatic potential at the semiconductor's atoms against the polar layer's as the polar layer's dipole turns towards the semiconductor, in V", "methods_and_checks": ["Plane-wave PAW DFT in VASP, for free-standing layers with static nuclei, each in its method's own structure. Any values in HSE06 or the RPA are instead single points on the r²SCAN+rVV10 structures. Each layer's type of structure is assumed, and it may never have been made in that form. These junctions weren't checked against measurements."], "members": [{"member": "CuBiP₂S₆, strained by +0.52%", "note": "Its own record lists a doubt.", "r²SCAN+rVV10": 0.361, "rev-vdW-DF2": 0.342, "optB86b-vdW": 0.34, "HSE06": 0.375}, {"member": "CuGaP₂Se₆, strained by −0.55%", "note": "In optB86b-vdW the polar layer doesn't keep both polarities, so that method's values are left out. Its own record lists a doubt.", "r²SCAN+rVV10": 0.326, "rev-vdW-DF2": 0.26, "rev-vdW-DF2 with spin–orbit coupling": 0.258, "HSE06": 0.325}, {"note": "In rev-vdW-DF2, rev-vdW-DF2 with spin–orbit coupling and optB86b-vdW a gap is under 0.15 eV, or closed. So small a gap is rough, since the k-mesh and the smearing can move it by a few hundredths of an eV or more. Its own record lists a doubt.", "r²SCAN+rVV10": 0.335, "rev-vdW-DF2": 0.275, "rev-vdW-DF2 with spin–orbit coupling": 0.272, "optB86b-vdW": 0.262, "HSE06": 0.335}, {"member": "CuInP₂S₆, strained by +3.21%", "note": "Its own record lists a doubt.", "r²SCAN+rVV10": 0.593, "rev-vdW-DF2": 0.491, "rev-vdW-DF2 with spin–orbit coupling": 0.49, "optB86b-vdW": 0.488, "HSE06": 0.628}, {"member": "α-In₂Se₃-type Ga₂S₃, strained by +0.96%", "r²SCAN+rVV10": 1.517, "rev-vdW-DF2": 1.338, "rev-vdW-DF2 with spin–orbit coupling": 1.337, "optB86b-vdW": 1.357, "HSE06": 1.604}], "agreement": {"margin": 0.01, "all methods": {"on_each_member's_sign": {"agree": 5, "disagree": 0}, "on_each_pair's_order": {"agree": 9, "disagree": 0, "too_close_to_tell": 1}}, "rev-vdW-DF2 against r²SCAN+rVV10": {"on_each_member's_sign": {"agree": 5, "disagree": 0}, "on_each_pair's_order": {"agree": 9, "disagree": 0, "too_close_to_tell": 1}, "mean_difference": -0.0852, "mean_absolute_difference_as_percent_of_the_mean_size": 13.6, "mean_absolute_difference_in_changes_between_members_as_percent_of_their_mean_size": 13.7}, "HSE06 against r²SCAN+rVV10": {"on_each_member's_sign": {"agree": 5, "disagree": 0}, "on_each_pair's_order": {"agree": 9, "disagree": 0, "too_close_to_tell": 1}, "mean_difference": 0.027, "mean_absolute_difference_as_percent_of_the_mean_size": 4.4, "mean_absolute_difference_in_changes_between_members_as_percent_of_their_mean_size": 8.0}, "optB86b-vdW against r²SCAN+rVV10": {"on_each_member's_sign": {"agree": 4, "disagree": 0}, "on_each_pair's_order": {"agree": 6, "disagree": 0}, "mean_difference": -0.0897, "mean_absolute_difference_as_percent_of_the_mean_size": 12.8, "mean_absolute_difference_in_changes_between_members_as_percent_of_their_mean_size": 11.9}, "rev-vdW-DF2 with spin–orbit coupling against r²SCAN+rVV10": {"on_each_member's_sign": {"agree": 4, "disagree": 0}, "on_each_pair's_order": {"agree": 5, "disagree": 0, "too_close_to_tell": 1}, "mean_difference": -0.103, "mean_absolute_difference_as_percent_of_the_mean_size": 14.9, "mean_absolute_difference_in_changes_between_members_as_percent_of_their_mean_size": 10.1}}}, {"quantity": "the rise of the semiconductor's valence edge against the polar layer's as the polar layer's dipole turns towards the semiconductor, in eV", "methods_and_checks": ["Plane-wave PAW DFT in VASP, for free-standing layers with static nuclei, each in its method's own structure. Any values in HSE06 or the RPA are instead single points on the r²SCAN+rVV10 structures. Each layer's type of structure is assumed, and it may never have been made in that form. These junctions weren't checked against measurements."], "members": [{"member": "CuBiP₂S₆, strained by +0.52%", "note": "Its own record lists a doubt.", "r²SCAN+rVV10": -0.33, "rev-vdW-DF2": -0.314, "optB86b-vdW": -0.311, "HSE06": -0.37}, {"member": "CuGaP₂Se₆, strained by −0.55%", "note": "In optB86b-vdW the polar layer doesn't keep both polarities, so that method's values are left out. Its own record lists a doubt.", "r²SCAN+rVV10": -0.302, "rev-vdW-DF2": -0.25, "rev-vdW-DF2 with spin–orbit coupling": -0.248, "HSE06": -0.309}, {"note": "In rev-vdW-DF2, rev-vdW-DF2 with spin–orbit coupling and optB86b-vdW a gap is under 0.15 eV, or closed. So small a gap is rough, since the k-mesh and the smearing can move it by a few hundredths of an eV or more. Its own record lists a doubt.", "r²SCAN+rVV10": -0.315, "rev-vdW-DF2": -0.265, "rev-vdW-DF2 with spin–orbit coupling": -0.263, "optB86b-vdW": -0.244, "HSE06": -0.325}, {"member": "CuInP₂S₆, strained by +3.21%", "note": "Its own record lists a doubt.", "rev-vdW-DF2": -0.444, "rev-vdW-DF2 with spin–orbit coupling": -0.441, "optB86b-vdW": -0.438, "HSE06": -0.601}, {"member": "α-In₂Se₃-type Ga₂S₃, strained by +0.96%", "r²SCAN+rVV10": -1.509, "rev-vdW-DF2 with spin–orbit coupling": -1.337}], "agreement": {"margin": 0.02, "all methods": {"on_each_member's_sign": {"agree": 5, "disagree": 0}, "on_each_pair's_order": {"agree": 6, "disagree": 0, "too_close_to_tell": 2}}, "rev-vdW-DF2 against r²SCAN+rVV10": {"on_each_member's_sign": {"agree": 3, "disagree": 0}, "on_each_pair's_order": {"agree": 1, "disagree": 0, "too_close_to_tell": 2}, "mean_difference": 0.0393, "mean_absolute_difference_as_percent_of_the_mean_size": 12.5, "mean_absolute_difference_in_changes_between_members_as_percent_of_their_mean_size": null}, "HSE06 against r²SCAN+rVV10": {"on_each_member's_sign": {"agree": 3, "disagree": 0}, "on_each_pair's_order": {"agree": 1, "disagree": 0, "too_close_to_tell": 2}, "mean_difference": -0.019, "mean_absolute_difference_as_percent_of_the_mean_size": 6.0, "mean_absolute_difference_in_changes_between_members_as_percent_of_their_mean_size": null}, "rev-vdW-DF2 with spin–orbit coupling against r²SCAN+rVV10": {"on_each_member's_sign": {"agree": 3, "disagree": 0}, "on_each_pair's_order": {"agree": 2, "disagree": 0, "too_close_to_tell": 1}, "mean_difference": 0.0927, "mean_absolute_difference_as_percent_of_the_mean_size": 13.1, "mean_absolute_difference_in_changes_between_members_as_percent_of_their_mean_size": 9.9}, "optB86b-vdW against r²SCAN+rVV10": {"on_each_member's_sign": {"agree": 2, "disagree": 0}, "on_each_pair's_order": {"agree": 0, "disagree": 0, "too_close_to_tell": 1}, "mean_difference": 0.045, "mean_absolute_difference_as_percent_of_the_mean_size": 14.0, "mean_absolute_difference_in_changes_between_members_as_percent_of_their_mean_size": null}}}, {"quantity": "the rise of the semiconductor's conduction edge against the polar layer's as the polar layer's dipole turns towards the semiconductor, in eV", "methods_and_checks": ["Plane-wave PAW DFT in VASP, for free-standing layers with static nuclei, each in its method's own structure. Any values in HSE06 or the RPA are instead single points on the r²SCAN+rVV10 structures. Each layer's type of structure is assumed, and it may never have been made in that form. These junctions weren't checked against measurements."], "members": [{"member": "CuBiP₂S₆, strained by +0.52%", "note": "Its own record lists a doubt.", "r²SCAN+rVV10": -0.377, "rev-vdW-DF2": -0.299}, {"member": "CuGaP₂Se₆, strained by −0.55%", "note": "In optB86b-vdW the polar layer doesn't keep both polarities, so that method's values are left out. Its own record lists a doubt.", "r²SCAN+rVV10": -0.339, "rev-vdW-DF2": -0.298, "rev-vdW-DF2 with spin–orbit coupling": -0.288, "HSE06": -0.341}, {"note": "In rev-vdW-DF2, rev-vdW-DF2 with spin–orbit coupling and optB86b-vdW a gap is under 0.15 eV, or closed. So small a gap is rough, since the k-mesh and the smearing can move it by a few hundredths of an eV or more. Its own record lists a doubt.", "r²SCAN+rVV10": -0.335, "rev-vdW-DF2": -0.272, "rev-vdW-DF2 with spin–orbit coupling": -0.282, "optB86b-vdW": -0.258, "HSE06": -0.337}, {"member": "CuInP₂S₆, strained by +3.21%", "note": "Its own record lists a doubt.", "r²SCAN+rVV10": -0.603, "rev-vdW-DF2": -0.511, "rev-vdW-DF2 with spin–orbit coupling": -0.501, "optB86b-vdW": -0.505, "HSE06": -0.639}, {"member": "α-In₂Se₃-type Ga₂S₃, strained by +0.96%", "optB86b-vdW": -1.38, "HSE06": -1.653}]}, {"quantity": "the gap with the dipole towards the semiconductor, in eV", "methods_and_checks": ["Plane-wave PAW DFT in VASP, for free-standing layers with static nuclei, each in its method's own structure. Any values in HSE06 or the RPA are instead single points on the r²SCAN+rVV10 structures. Each layer's type of structure is assumed, and it may never have been made in that form. These junctions weren't checked against measurements."], "members": [{"member": "CuBiP₂S₆, strained by +0.52%", "note": "Its own record lists a doubt.", "r²SCAN+rVV10": 0.947, "rev-vdW-DF2": 0.743, "optB86b-vdW": 0.739, "HSE06": 1.481}, {"member": "CuGaP₂Se₆, strained by −0.55%", "note": "In optB86b-vdW the polar layer doesn't keep both polarities, so that method's values are left out. Its own record lists a doubt.", "r²SCAN+rVV10": 0.536, "HSE06": 1.096}, {"note": "In rev-vdW-DF2, rev-vdW-DF2 with spin–orbit coupling and optB86b-vdW a gap is under 0.15 eV, or closed. So small a gap is rough, since the k-mesh and the smearing can move it by a few hundredths of an eV or more. Its own record lists a doubt.", "r²SCAN+rVV10": 0.426, "HSE06": 0.989}, {"member": "CuInP₂S₆, strained by +3.21%", "note": "Its own record lists a doubt.", "r²SCAN+rVV10": 1.026, "rev-vdW-DF2": 0.802, "rev-vdW-DF2 with spin–orbit coupling": 0.787, "optB86b-vdW": 0.805, "HSE06": 1.629}, {"member": "α-In₂Se₃-type Ga₂S₃, strained by +0.96%", "r²SCAN+rVV10": 0.553, "HSE06": 0.991}]}, {"quantity": "the gap with the dipole away from the semiconductor, in eV", "methods_and_checks": ["Plane-wave PAW DFT in VASP, for free-standing layers with static nuclei, each in its method's own structure. Any values in HSE06 or the RPA are instead single points on the r²SCAN+rVV10 structures. Each layer's type of structure is assumed, and it may never have been made in that form. These junctions weren't checked against measurements."], "members": [{"member": "CuBiP₂S₆, strained by +0.52%", "note": "Its own record lists a doubt.", "r²SCAN+rVV10": 1.288, "rev-vdW-DF2": 1.071, "optB86b-vdW": 1.064, "HSE06": 1.854}, {"member": "CuGaP₂Se₆, strained by −0.55%", "note": "In optB86b-vdW the polar layer doesn't keep both polarities, so that method's values are left out. Its own record lists a doubt.", "r²SCAN+rVV10": 0.836, "rev-vdW-DF2": 0.482, "rev-vdW-DF2 with spin–orbit coupling": 0.412, "HSE06": 1.404}, {"note": "In rev-vdW-DF2, rev-vdW-DF2 with spin–orbit coupling and optB86b-vdW a gap is under 0.15 eV, or closed. So small a gap is rough, since the k-mesh and the smearing can move it by a few hundredths of an eV or more. Its own record lists a doubt.", "r²SCAN+rVV10": 0.735, "HSE06": 1.308}, {"member": "CuInP₂S₆, strained by +3.21%", "note": "Its own record lists a doubt.", "r²SCAN+rVV10": 1.552, "rev-vdW-DF2": 1.174, "rev-vdW-DF2 with spin–orbit coupling": 1.097, "optB86b-vdW": 1.173, "HSE06": 2.089}, {"member": "α-In₂Se₃-type Ga₂S₃, strained by +0.96%", "r²SCAN+rVV10": 1.56, "rev-vdW-DF2": 1.127, "rev-vdW-DF2 with spin–orbit coupling": 1.05, "optB86b-vdW": 1.129, "HSE06": 2.046}]}]}